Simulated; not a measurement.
{"formula": "RbAlP2O7", "space_group": "P-1", "property": "effective masses", "method": {"name": "r²SCAN without spin–orbit coupling or phonons, as the bare bands' conductivity masses, averaged over each edge's carriers at 300 K", "program": "The DFT code and BoltzTraP2 26.3.1", "known_error": "We have no test on bands as narrow as its holes', whose masses depend strongly on the functional, and whose real carriers often hop as small polarons, while in our tests the electrons' masses of 12 semiconductors were 8% off HSE06's."}, "notes": ["A carrier's mass is the harmonic mean over directions.", "The distance to the next band is the least at one k-point, among the states within 0.1 eV of the edge.", "Coordinates of k are in the reciprocal axes of the conventional cell.", "The remaining notes are on the crystal's structure and ground state.", "The gap in r²SCAN is typically 20 to 30% too narrow, by our tests."], "structure": {"cell": {"a": 6.108, "b": 6.143, "c": 8.039, "alpha": 97.05, "beta": 101.93, "gamma": 103.85}, "sites": [["Rb", "1a", 0, 0, 0], ["Rb", "1b", 0, 0, 0.5], ["Al", "2i", 0.3695, 0.6753, 0.2345], ["P", "2i", 0.1887, 0.4772, 0.8153], ["P", "2i", 0.4902, 0.2321, 0.3321], ["O", "2i", 0.0654, 0.6477, 0.2608], ["O", "2i", 0.2414, 0.6203, 0.9919], ["O", "2i", 0.2498, 0.6518, 0.685], ["O", "2i", 0.3301, 0.3057, 0.8009], ["O", "2i", 0.3312, 0.3622, 0.2433], ["O", "2i", 0.4184, 0.9897, 0.2345], ["O", "2i", 0.4961, 0.7515, 0.4778]], "relaxed_in": "r²SCAN", "starting_structure": "a guess, made by putting other elements into another crystal's structure, and relaxing or resizing it with learned potentials"}, "values": {"electron_mass_mₑ": 0.51, "electron_masses_by_direction_mₑ": {"at 4° from [11−1]": 0.44, "at 22° from [1−10]": 0.54, "at 21° from [111]": 0.56}, "electron_density_of_states_mass_mₑ": 0.51, "effective_density_of_conduction_states_at_300_K_per_cm3": 9e+18, "conduction_bottom_at": "Γ", "distance_to_the_next_conduction_band_eV": 1.82, "hole_mass_mₑ": 4.7, "hole_masses_by_direction_mₑ": {"at 8° from b": 2.6, "at 16° from [111]": 4.6, "at 23° from [10−1]": 33}, "hole_density_of_states_mass_mₑ": 7.2, "effective_density_of_valence_states_at_300_K_per_cm3": 4.8e+20, "valence_top_at": "near k = (0.22, −0.03, 0.34)", "distance_to_the_next_valence_band_eV": 0.09}, "ground_state": {"method": "r²SCAN", "program": "dft", "energy_above_hull_meV_per_atom": 0, "magnetic_order": "none"}, "run_times": {"this_property": ["r²SCAN single point with band energies, 5 runs (22 atoms, 40 k-points): from 9 s (bands at 110 k-points) to 17 s (bands at 320 k-points) on 16 vCPUs (AMD EPYC), summing to 69 s.", "r²SCAN single point with band energies (22 atoms, 40 k-points, bands at 1 k-point): 12 s on 4 vCPUs (AMD EPYC).", "BoltzTraP2, band interpolation and Boltzmann transport (22 atoms, 4 bands, 604 irreducible k-points): 8 s on 4 vCPUs (Intel Xeon).", "Together these used 20 vCPU-minutes."]}}